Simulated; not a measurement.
{"material": "Pnma MoO₃(100) on Pca2₁ Bi₂MoO₆(100)", "family": "junctions of semiconductors and insulators", "design": {"substrate": "Bi2MoO6", "film": "MoO3", "fit": 1}, "method": "One abrupt interface between two stoichiometric slabs in vacuum, at 0 K, with the film strained to the substrate. Indices are on the axes of each space group's standard setting. Each crystal was relaxed beforehand in r²SCAN+rVV10 in VASP. The learned potential PET-MAD ranked its faces and endings, and with D3 chose the arrangement, and but for magnetic metals and some other magnets set the film's thinning and inner displacements and each slab's far face, which DFT holds as they are. r²SCAN+rVV10 in our DFT code (PAW, 480 eV, dipole correction) relaxed up to 6 Å on each side of the interface, and the same atoms of each slab alone, for up to three pairs of endings. The values are those of the pair with the highest work of separation less the cost of its two cuts, which is the potential's less what the bare slabs gain in DFT. Band edges are those of the unstrained bulk crystals in HSE06, plus any spin–orbit shift from r²SCAN in VASP, lined up by the atoms' potentials in each slab's middle, and followed to the interface along any field there.", "check_against_measurements": {"summary": "The valence offsets were compared with published measurements on 103 pairs, whatever face was measured, and the conduction offsets on 40, many of them derived from measured gaps. They were 0.91 and 0.93 eV off (root mean square). Half of the valence offsets were within 0.38 eV, but 19 missed by over 1 eV, and the worst by 3.9 eV. Sorted afterwards, those with a face that is said to be made neutral by a partly filled plane, or with a warning of a field, did no better than predicting no change, and those with a gap of over 6 eV were about 1.2 eV off. The work and the dipole are unchecked. About a fifth of the library was added after this comparison: most of its magnets, ordered alloys and semimetals, every crystal of over 24 atoms, and those with Pr, Nd or a noble gas.", "properties": {"valence offset": {"bar": "missed, with a mean error in a change of 0.92 eV, against a bar of 0.35 and 1.76 for predicting no change", "least_change_taken_as_resolved": "0.95 eV"}, "conduction offset": {"bar": "missed, with a mean error in a change of 0.70 eV, against a bar of 0.35 and 1.42 for predicting no change", "least_change_taken_as_resolved": "0.95 eV"}}}, "warnings": ["Only those faces of Bi₂MoO₆ that have small cells were tried, so it may have one of lower energy.", "Nothing tests how far the two crystals would react in time, or whether this interface could be grown. Other faces, endings or oxygen contents can give very different values."], "caution": "Some of these results are doubtful; see the notes after them.", "substrate": {"formula": "Bi2MoO6", "space_group": "Pca2_1", "lattice_lengths_A": [5.474, 16.184, 5.473], "face": "(100)", "cells_in_the_ending": 1, "outer_planes_before_relaxing": "O, BiO at 0.8 Å, BiMoO at 1.2 Å, O₅ at 2.4 Å (the cut goes through a plane of O₄, and leaves it partly filled, with O)", "on_the_relaxed_bare_face": "each element's outermost atom lies at a depth of 0.0 Å for O, 1.1 Å for Mo and 1.4 Å for Bi", "hse06_gap_eV": 3.05, "r2scan_rvv10_gap_without_spin_orbit_coupling_eV": 2.25, "spin_orbit_coupling_included": true, "bare_ionisation_energy_eV": 7.0, "bare_electron_affinity_eV": 3.95}, "film": {"formula": "MoO3", "space_group": "Pnma", "lattice_lengths_A": [13.616, 3.687, 3.901], "face": "(100)", "cells_in_the_ending": 1, "outer_planes_before_relaxing": "O, MoO at 1.8 Å, O at 2.2 Å", "on_the_relaxed_bare_face": "each element's outermost atom lies at a depth of 0.0 Å for O and 1.7 Å for Mo", "note": "The lattice lengths are the unstrained crystal's, and the bare levels the strained film's.", "hse06_gap_eV": 3.2, "r2scan_rvv10_gap_without_spin_orbit_coupling_eV": 2.25, "spin_orbit_coupling_included": true, "bare_ionisation_energy_eV": 9.48, "bare_electron_affinity_eV": 6.27}, "fit": "6 cells of MoO₃(100) on 1 of Bi₂MoO₆(100), with [011] along [001], in 88.6 Å² and 270 atoms; the film is strained by +4.3% and −1.6% in the plane and −1.8% along its normal", "values": {"valence_offset_eV": -2.02, "conduction_offset_eV": -1.86, "work_of_separation_J_per_m2": 0.22, "shortest_distance_across_A": 2.65, "interface_dipole_eV": 0.46, "alignment": "staggered (type II), with the lower conduction edge in MoO₃ and the higher valence edge in Bi₂MoO₆"}, "standard_errors": {"work_of_separation_J_per_m2": 0.05, "valence_offset_eV": 0.01, "conduction_offset_eV": 0.01, "interface_dipole_eV": 0.45, "shortest_distance_across_A": 0.06}, "definitions": {"valence_offset_eV": "The film's valence edge less the substrate's.", "conduction_offset_eV": "The film's conduction edge less the substrate's.", "work_of_separation_J_per_m2": "The energy to part the interface into two relaxed slabs, with the film still strained.", "shortest_distance_across_A": "The shortest distance between an atom of the substrate and one of the film.", "interface_dipole_eV": "How far joining raises the film's levels against the substrate's, from where a common vacuum level puts them.", "standard_errors": "Rough allowances for tied endings, a field in a slab, charge in r²SCAN's bands or a semimetal's gap on the k-mesh. They aren't statistical, and leave out the method's own error."}, "search": ["the learned potential PET-MAD, with D3's dispersion, relaxed 96 placings of 3 pairs of endings, and has a work of separation of 0.32 J/m² for this one", "Bi₂MoO₆ ends, before relaxing and in one cell of its face, in O, BiO at 0.8 Å, BiMoO at 1.2 Å, O₅ at 2.4 Å (the cut goes through a plane of O₄, and leaves it partly filled, with O)", "MoO₃ ends, before relaxing and in one cell of its face, in O, MoO at 1.8 Å, O at 2.2 Å"], "other_endings": ["in the same DFT with Bi₂MoO₆ ending in O₃, O at 0.6 Å, Bi₂O₂ at 1.4 Å, Bi₂Mo₂ at 1.7 Å (the cut goes through a plane of O₆, and leaves it partly filled, with O₃), which ranks 0.00 J/m² behind: valence offset −2.00 eV, conduction offset −1.84 eV, dipole −0.44 eV and work of separation 0.32 J/m², with a bare ionisation energy of 7.91 eV for Bi₂MoO₆ and O–O nearest across (its joined cell's furthest atom, of O, moved 1.03 Å; less sure, for a rearranged bare slab)", "in the same DFT with Bi₂MoO₆ ending in O₃, O at 0.6 Å, Bi₂O₂ at 1.4 Å, Bi₂Mo₂ at 1.7 Å (the cut goes through a plane of O₆, and leaves it partly filled, with O₃), which ranks 0.08 J/m² behind: valence offset −2.07 eV, conduction offset −1.91 eV, dipole −0.17 eV and work of separation 0.24 J/m², with a bare ionisation energy of 7.58 eV for Bi₂MoO₆ and O–O nearest across (its joined cell's furthest atom, of O, moved 1.33 Å; less sure, for a rearranged joined cell)", "another pair of endings ties with the first, in this ranking or in the potential's alone, so its values could have come first"], "bonding": "shortest distance across 2.65 Å (O–O, the film's atom first); contacts within 1.17 times their covalent radii and 0.7 Å of both atoms' shortest: none", "structure": {"cell_A": [[5.473, 0.0, 0.0], [0.0, 16.184, 0.0], [0.0, 0.0, 56.0]], "symbols": "O O Bi Mo Bi O O O O O O O O O O Bi Bi Mo Mo Bi Bi O O O O O O O O O O O O Bi Bi Mo Mo Bi Bi O O O O O O O O O O O O Bi Bi Mo Mo Bi Bi O O O O O O O O O O O O Bi Bi Mo Mo Bi Bi O O O O O O O O O O O O Bi Bi Mo Mo Bi Bi O O O O O O O O O O O O Bi Bi Mo Mo Bi Bi O O O O O O O O O O Bi Mo Bi O O O Mo O O O O Mo O O Mo O O O O Mo O O Mo O O O O Mo O O Mo O O O O Mo O O Mo O O O O Mo O O Mo O O O O Mo O O Mo O O O O Mo O O Mo O O O O Mo O O Mo O O O O Mo O O Mo O O O O Mo O O Mo O O O O Mo O O Mo O O O O Mo O O Mo O O O O Mo O O Mo O O O O Mo O O Mo O O O O Mo O O Mo O O O O Mo O O Mo O O O O Mo O O Mo O O O O Mo O", "substrate_atoms": 126, "positions_from_the_learned_potential_A": [[3.97, 4.41, 7.26], [0.64, 2.63, 7.21], [2.61, 1.43, 8.15], [5.42, 3.99, 8.11], [2.95, 6.8, 8.34], [0.85, 5.53, 8.3], [2.05, 3.17, 9.36], [1.35, 0.15, 9.22], [4.32, 8.05, 9.42], [1.66, 8.0, 9.49], [3.94, 0.4, 9.48], [4.77, 3.41, 9.7], [4.01, 11.87, 9.87], [0.7, 13.58, 10.01], [3.32, 5.59, 10.08], [2.6, 14.97, 10.48], [0.16, 6.93, 10.7], [2.9, 3.9, 10.82], [5.43, 12.15, 10.8], [2.88, 9.36, 10.82], [5.42, 1.21, 10.83], [0.66, 10.47, 10.96], [3.33, 2.27, 11.45], [1.55, 4.37, 11.82], [2.0, 12.53, 11.97], [1.58, 16.04, 12.04], [4.37, 8.08, 12.13], [1.62, 8.09, 12.19], [4.28, 16.05, 12.19], [4.77, 12.6, 12.4], [4.26, 4.44, 12.43], [0.5, 2.34, 13.14], [3.39, 10.41, 13.12], [2.8, 1.13, 13.43], [0.06, 9.38, 13.45], [2.82, 12.17, 13.46], [0.1, 4.06, 13.59], [2.81, 6.83, 13.64], [0.02, 14.92, 13.66], [0.6, 5.83, 13.85], [3.25, 13.89, 13.92], [1.47, 11.85, 14.58], [2.03, 3.78, 14.67], [1.55, 0.02, 14.86], [4.35, 8.12, 14.87], [1.61, 8.12, 14.95], [4.28, 0.02, 14.96], [4.77, 3.78, 15.15], [4.2, 11.85, 15.25], [0.51, 13.89, 15.91], [3.34, 5.83, 15.98], [2.75, 14.92, 16.17], [0.08, 6.83, 16.19], [2.84, 4.06, 16.23], [0.1, 12.13, 16.33], [2.81, 9.36, 16.38], [0.02, 1.27, 16.4], [0.6, 10.36, 16.58], [3.25, 2.29, 16.65], [1.47, 4.33, 17.31], [2.03, 12.4, 17.41], [1.55, 16.16, 17.6], [4.35, 8.06, 17.61], [1.61, 8.06, 17.69], [4.28, 16.16, 17.7], [4.77, 12.4, 17.89], [4.2, 4.33, 17.99], [0.51, 2.29, 18.65], [3.34, 10.36, 18.72], [2.75, 1.27, 18.91], [0.08, 9.36, 18.92], [2.84, 12.13, 18.97], [0.1, 4.06, 19.07], [2.81, 6.83, 19.11], [0.02, 14.92, 19.13], [0.6, 5.83, 19.32], [3.25, 13.89, 19.39], [1.47, 11.85, 20.05], [2.03, 3.78, 20.15], [1.55, 0.02, 20.34], [4.35, 8.12, 20.35], [1.61, 8.12, 20.43], [4.28, 0.02, 20.44], [4.77, 3.78, 20.63], [4.2, 11.85, 20.72], [0.51, 13.89, 21.38], [3.34, 5.83, 21.45], [2.65, 14.81, 21.68], [0.02, 6.82, 21.66], [2.78, 4.06, 21.74], [0.05, 12.16, 21.88], [2.77, 9.35, 21.91], [5.45, 1.11, 21.94], [0.62, 10.45, 22.23], [3.24, 2.35, 22.23], [1.44, 4.46, 22.75], [1.93, 12.67, 23.0], [1.47, 15.98, 23.17], [4.29, 8.06, 23.08], [1.53, 8.1, 23.19], [4.24, 16.0, 23.3], [4.61, 12.55, 23.31], [4.1, 4.4, 23.69], [0.54, 2.43, 24.04], [3.29, 10.4, 24.31], [2.65, 1.06, 24.61], [0.02, 9.23, 24.56], [2.59, 12.05, 24.57], [5.23, 3.76, 24.87], [2.74, 6.79, 24.6], [5.29, 14.8, 24.82], [0.72, 5.17, 25.48], [3.42, 13.33, 25.47], [1.15, 11.75, 25.47], [1.56, 2.77, 26.55], [1.17, 0.08, 25.87], [4.2, 7.89, 25.74], [1.35, 7.8, 25.9], [4.05, 16.14, 26.02], [4.33, 2.74, 26.1], [3.62, 5.21, 26.42], [5.43, 6.7, 27.11], [2.57, 4.04, 27.41], [5.41, 1.14, 27.24], [3.48, 3.28, 28.64], [1.45, 5.12, 28.2], [4.96, 1.72, 48.79], [5.05, 1.61, 47.13], [0.87, 0.43, 46.89], [0.83, 3.15, 46.66], [2.17, 15.3, 44.79], [2.15, 1.84, 44.57], [3.42, 0.65, 44.33], [3.51, 0.54, 42.67], [0.77, 0.54, 42.1], [0.69, 0.65, 40.43], [2.15, 15.3, 40.2], [2.19, 1.8, 39.96], [0.86, 0.43, 38.11], [0.9, 3.12, 37.89], [2.33, 1.57, 37.65], [2.26, 1.68, 35.98], [4.99, 1.68, 35.42], [5.07, 1.54, 33.76], [0.88, 0.37, 33.52], [0.87, 3.11, 33.26], [2.2, 15.24, 31.42], [2.21, 1.78, 31.26], [3.36, 0.5, 31.01], [3.5, 0.42, 29.32], [4.96, 7.12, 48.79], [5.05, 7.0, 47.13], [0.87, 5.82, 46.89], [0.83, 8.55, 46.66], [2.17, 4.51, 44.79], [2.15, 7.23, 44.57], [3.42, 6.04, 44.33], [3.51, 5.94, 42.67], [0.77, 5.94, 42.1], [0.69, 6.04, 40.43], [2.15, 4.52, 40.2], [2.19, 7.2, 39.96], [0.86, 5.82, 38.11], [0.9, 8.52, 37.89], [2.33, 6.97, 37.65], [2.26, 7.07, 35.98], [4.99, 7.07, 35.42], [5.11, 6.98, 33.76], [0.9, 5.78, 33.51], [0.85, 8.51, 33.27], [2.23, 4.47, 31.35], [2.18, 7.21, 31.22], [3.37, 5.95, 31.01], [3.71, 6.06, 29.36], [2.22, 4.42, 48.79], [2.31, 4.3, 47.13], [3.6, 3.13, 46.89], [3.57, 5.85, 46.66], [4.91, 1.82, 44.79], [4.89, 4.54, 44.57], [0.68, 3.35, 44.33], [0.77, 3.24, 42.67], [3.51, 3.24, 42.1], [3.43, 3.34, 40.43], [4.88, 1.82, 40.2], [4.93, 4.5, 39.96], [3.59, 3.13, 38.11], [3.64, 5.82, 37.89], [5.07, 4.27, 37.65], [4.99, 4.37, 35.98], [2.26, 4.38, 35.42], [2.35, 4.27, 33.76], [3.63, 3.07, 33.52], [3.61, 5.79, 33.24], [4.92, 1.76, 31.49], [4.96, 4.5, 31.15], [0.63, 3.19, 31.02], [0.73, 2.86, 29.37], [4.96, 12.51, 48.79], [5.05, 12.4, 47.13], [0.87, 11.22, 46.89], [0.83, 13.94, 46.66], [2.17, 9.91, 44.79], [2.15, 12.63, 44.57], [3.42, 11.44, 44.33], [3.51, 11.33, 42.67], [0.77, 11.33, 42.1], [0.69, 11.44, 40.43], [2.15, 9.91, 40.2], [2.19, 12.59, 39.96], [0.86, 11.22, 38.11], [0.9, 13.91, 37.89], [2.33, 12.36, 37.65], [2.26, 12.47, 35.98], [4.99, 12.47, 35.42], [5.07, 12.36, 33.76], [0.86, 11.17, 33.5], [0.83, 13.88, 33.28], [2.18, 9.86, 31.4], [2.14, 12.6, 31.15], [3.34, 11.33, 30.93], [3.46, 11.22, 29.27], [2.22, 9.81, 48.79], [2.31, 9.7, 47.13], [3.6, 8.52, 46.89], [3.57, 11.24, 46.66], [4.91, 7.21, 44.79], [4.89, 9.93, 44.57], [0.68, 8.74, 44.33], [0.77, 8.63, 42.67], [3.51, 8.63, 42.1], [3.43, 8.74, 40.43], [4.88, 7.21, 40.2], [4.93, 9.9, 39.96], [3.59, 8.52, 38.11], [3.64, 11.21, 37.89], [5.07, 9.66, 37.65], [4.99, 9.77, 35.98], [2.26, 9.77, 35.42], [2.35, 9.67, 33.76], [3.61, 8.47, 33.52], [3.57, 11.19, 33.25], [4.96, 7.19, 31.49], [4.91, 9.91, 31.15], [0.62, 8.63, 30.98], [0.71, 8.43, 29.3], [2.22, 15.21, 48.79], [2.31, 15.09, 47.13], [3.6, 13.92, 46.89], [3.57, 0.45, 46.66], [4.91, 12.6, 44.79], [4.89, 15.32, 44.57], [0.68, 14.14, 44.33], [0.77, 14.03, 42.67], [3.51, 14.03, 42.1], [3.43, 14.13, 40.43], [4.88, 12.61, 40.2], [4.93, 15.29, 39.96], [3.59, 13.92, 38.11], [3.64, 0.42, 37.89], [5.07, 15.06, 37.65], [4.99, 15.16, 35.98], [2.26, 15.16, 35.42], [2.32, 15.03, 33.76], [3.6, 13.85, 33.5], [3.59, 0.38, 33.29], [4.91, 12.57, 31.37], [4.92, 15.3, 31.23], [0.61, 14.01, 30.93], [0.72, 14.03, 29.26]], "relaxed_positions_A": [[3.97, 4.41, 7.26], [0.64, 2.63, 7.21], [2.61, 1.43, 8.15], [5.42, 3.99, 8.11], [2.95, 6.8, 8.34], [0.85, 5.53, 8.3], [2.05, 3.17, 9.36], [1.35, 0.15, 9.22], [4.32, 8.05, 9.42], [1.66, 8.0, 9.49], [3.94, 0.4, 9.48], [4.77, 3.41, 9.7], [4.01, 11.87, 9.87], [0.7, 13.58, 10.01], [3.32, 5.59, 10.08], [2.6, 14.97, 10.48], [0.16, 6.93, 10.7], [2.9, 3.9, 10.82], [5.43, 12.15, 10.8], [2.88, 9.36, 10.82], [5.42, 1.21, 10.83], [0.66, 10.47, 10.96], [3.33, 2.27, 11.45], [1.55, 4.37, 11.82], [2.0, 12.53, 11.97], [1.58, 16.04, 12.04], [4.37, 8.08, 12.13], [1.62, 8.09, 12.19], [4.28, 16.05, 12.19], [4.77, 12.6, 12.4], [4.26, 4.44, 12.43], [0.5, 2.34, 13.14], [3.39, 10.41, 13.12], [2.8, 1.13, 13.43], [0.06, 9.38, 13.45], [2.82, 12.17, 13.46], [0.1, 4.06, 13.59], [2.81, 6.83, 13.64], [0.02, 14.92, 13.66], [0.6, 5.83, 13.85], [3.25, 13.89, 13.92], [1.47, 11.85, 14.58], [2.03, 3.78, 14.67], [1.55, 0.02, 14.86], [4.35, 8.12, 14.87], [1.61, 8.12, 14.95], [4.28, 0.02, 14.96], [4.77, 3.78, 15.15], [4.2, 11.85, 15.25], [0.51, 13.89, 15.91], [3.34, 5.83, 15.98], [2.75, 14.92, 16.17], [0.08, 6.83, 16.19], [2.84, 4.06, 16.23], [0.1, 12.13, 16.33], [2.81, 9.36, 16.38], [0.02, 1.27, 16.4], [0.6, 10.36, 16.58], [3.25, 2.29, 16.65], [1.47, 4.33, 17.31], [2.03, 12.4, 17.41], [1.55, 16.16, 17.6], [4.35, 8.06, 17.61], [1.61, 8.06, 17.69], [4.28, 16.16, 17.7], [4.77, 12.4, 17.89], [4.2, 4.33, 17.99], [0.51, 2.29, 18.65], [3.34, 10.36, 18.72], [2.75, 1.27, 18.91], [0.08, 9.36, 18.92], [2.84, 12.13, 18.97], [0.1, 4.06, 19.07], [2.81, 6.83, 19.11], [0.02, 14.92, 19.13], [0.6, 5.83, 19.32], [3.25, 13.89, 19.39], [1.47, 11.85, 20.05], [2.03, 3.78, 20.15], [1.55, 0.02, 20.34], [4.35, 8.12, 20.35], [1.61, 8.12, 20.43], [4.28, 0.02, 20.44], [4.77, 3.78, 20.63], [4.2, 11.85, 20.72], [0.51, 13.89, 21.38], [3.34, 5.83, 21.45], [2.65, 14.8, 21.65], [0.02, 6.8, 21.63], [2.79, 4.05, 21.73], [0.07, 12.15, 21.85], [2.77, 9.35, 21.86], [5.43, 1.14, 21.9], [0.62, 10.42, 22.18], [3.26, 2.33, 22.21], [1.44, 4.44, 22.74], [1.97, 12.62, 22.96], [1.46, 15.97, 23.16], [4.29, 8.05, 23.08], [1.56, 8.1, 23.18], [4.24, 16.02, 23.26], [4.66, 12.51, 23.3], [4.08, 4.38, 23.73], [0.5, 2.43, 24.12], [3.33, 10.4, 24.34], [2.67, 1.04, 24.56], [0.04, 9.25, 24.5], [2.62, 12.06, 24.55], [5.2, 3.77, 24.93], [2.78, 6.81, 24.54], [5.32, 14.8, 24.72], [0.75, 5.18, 25.46], [3.42, 13.39, 25.41], [1.18, 11.76, 25.46], [1.57, 2.77, 26.58], [1.23, 0.05, 25.86], [4.25, 7.87, 25.72], [1.42, 7.82, 25.88], [4.1, 16.12, 25.96], [4.32, 2.69, 26.17], [3.73, 5.12, 26.38], [5.5, 6.71, 27.02], [2.65, 4.0, 27.4], [5.44, 1.08, 27.19], [3.5, 3.25, 28.69], [1.56, 5.13, 28.16], [4.98, 1.71, 48.83], [5.07, 1.59, 47.17], [0.89, 0.41, 46.94], [0.86, 3.14, 46.7], [2.2, 15.29, 44.83], [2.17, 1.82, 44.61], [3.45, 0.64, 44.37], [3.53, 0.53, 42.71], [0.8, 0.53, 42.14], [0.72, 0.63, 40.47], [2.17, 15.29, 40.24], [2.22, 1.79, 40.0], [0.88, 0.42, 38.16], [0.93, 3.11, 37.93], [2.36, 1.56, 37.69], [2.28, 1.66, 36.02], [5.02, 1.66, 35.46], [5.11, 1.55, 33.8], [0.89, 0.33, 33.57], [0.86, 3.07, 33.32], [2.2, 15.22, 31.49], [2.17, 1.76, 31.29], [3.42, 0.56, 31.05], [3.49, 0.41, 29.38], [4.98, 7.1, 48.83], [5.07, 6.99, 47.17], [0.89, 5.81, 46.94], [0.86, 8.53, 46.7], [2.2, 4.5, 44.83], [2.17, 7.22, 44.61], [3.45, 6.03, 44.37], [3.53, 5.92, 42.71], [0.8, 5.92, 42.14], [0.72, 6.03, 40.47], [2.17, 4.5, 40.24], [2.22, 7.18, 40.0], [0.88, 5.81, 38.16], [0.93, 8.5, 37.93], [2.36, 6.95, 37.69], [2.28, 7.06, 36.02], [5.02, 7.06, 35.46], [5.13, 6.96, 33.8], [0.9, 5.73, 33.56], [0.87, 8.47, 33.33], [2.21, 4.45, 31.41], [2.17, 7.17, 31.27], [3.44, 5.97, 31.04], [3.72, 6.07, 29.39], [2.25, 4.41, 48.83], [2.34, 4.29, 47.17], [3.63, 3.11, 46.94], [3.59, 5.83, 46.7], [4.94, 1.8, 44.83], [4.91, 4.52, 44.61], [0.71, 3.33, 44.37], [0.8, 3.23, 42.71], [3.54, 3.23, 42.14], [3.45, 3.33, 40.47], [4.91, 1.8, 40.24], [4.95, 4.49, 40.0], [3.62, 3.11, 38.16], [3.66, 5.81, 37.93], [5.1, 4.26, 37.69], [5.02, 4.36, 36.02], [2.28, 4.36, 35.46], [2.39, 4.27, 33.8], [3.62, 3.04, 33.57], [3.61, 5.76, 33.32], [4.91, 1.73, 31.53], [4.92, 4.48, 31.23], [0.68, 3.25, 31.06], [0.72, 2.94, 29.41], [4.98, 12.5, 48.83], [5.07, 12.38, 47.17], [0.89, 11.2, 46.94], [0.86, 13.93, 46.7], [2.2, 9.89, 44.83], [2.17, 12.61, 44.61], [3.45, 11.42, 44.37], [3.53, 11.32, 42.71], [0.8, 11.32, 42.14], [0.72, 11.42, 40.47], [2.17, 9.9, 40.24], [2.22, 12.58, 40.0], [0.88, 11.21, 38.16], [0.93, 13.9, 37.93], [2.36, 12.35, 37.69], [2.28, 12.45, 36.02], [5.02, 12.45, 35.46], [5.12, 12.36, 33.8], [0.88, 11.13, 33.55], [0.86, 13.85, 33.34], [2.19, 9.84, 31.46], [2.16, 12.57, 31.21], [3.42, 11.36, 30.99], [3.52, 11.22, 29.34], [2.25, 9.8, 48.83], [2.34, 9.68, 47.17], [3.63, 8.51, 46.94], [3.59, 11.23, 46.7], [4.94, 7.2, 44.83], [4.91, 9.92, 44.61], [0.71, 8.73, 44.37], [0.8, 8.62, 42.71], [3.54, 8.62, 42.14], [3.45, 8.72, 40.47], [4.91, 7.2, 40.24], [4.95, 9.88, 40.0], [3.62, 8.51, 38.16], [3.66, 11.2, 37.93], [5.1, 9.65, 37.69], [5.02, 9.76, 36.02], [2.28, 9.76, 35.46], [2.39, 9.67, 33.8], [3.62, 8.44, 33.57], [3.59, 11.16, 33.32], [4.95, 7.17, 31.55], [4.91, 9.87, 31.24], [0.68, 8.66, 31.04], [0.74, 8.47, 29.37], [2.25, 15.19, 48.83], [2.34, 15.08, 47.17], [3.63, 13.9, 46.94], [3.59, 0.44, 46.7], [4.94, 12.59, 44.83], [4.91, 15.31, 44.61], [0.71, 14.12, 44.37], [0.8, 14.02, 42.71], [3.54, 14.02, 42.14], [3.45, 14.12, 40.47], [4.91, 12.59, 40.24], [4.95, 15.28, 40.0], [3.62, 13.9, 38.16], [3.66, 0.41, 37.93], [5.1, 15.04, 37.69], [5.02, 15.15, 36.02], [2.28, 15.15, 35.46], [2.37, 15.04, 33.8], [3.62, 13.81, 33.56], [3.6, 0.36, 33.35], [4.93, 12.54, 31.44], [4.91, 15.26, 31.28], [0.69, 14.05, 31.0], [0.77, 14.03, 29.33]], "largest_force_eV_per_A": 0.09}, "notes_on_the_results": {"warnings": ["The slab of Bi₂MoO₆ carries a field, by which its levels are put 0.12 eV higher at the interface than in its middle. The values are less sure for that.", "Bi₂MoO₆'s bare levels, and so the dipole, are those of its partly filled plane, and may be far from a real surface's. So may the line-up, where the crystals hardly bond.", "The joined cell has next to no gap in r²SCAN, so the offsets depend on how the states there are filled.", "The joined cell has rearranged, moving an atom of O in Bi₂MoO₆ by 1.5 Å, and another search could end elsewhere."]}, "run_times": ["structure search with the learned potential PET-MAD and D3 (270 atoms): 1,976 s on 16 vCPUs (AMD EPYC).", "r²SCAN+rVV10 potentials and edges of a bulk crystal in our DFT code, 2 runs (16 to 36 atoms): 6 to 11 s each on 16 vCPUs (AMD EPYC).", "HSE06 band edges of a bulk crystal in our DFT code (36 atoms): 47 s on 60 vCPUs (AMD EPYC).", "HSE06 band edges of a bulk crystal in our DFT code (16 atoms): 13 s on 16 vCPUs (Intel Xeon).", "r²SCAN+rVV10 relaxation of a slab in our DFT code (270 atoms): 2,175 s on 60 vCPUs (Intel Xeon).", "r²SCAN+rVV10 single point of a slab in our DFT code (270 atoms): 668 s on 60 vCPUs (Intel Xeon).", "r²SCAN+rVV10 relaxation of a slab in our DFT code, 6 runs (126 to 270 atoms): 153 to 2,344 s each on 16 vCPUs (AMD EPYC, Intel Xeon).", "r²SCAN+rVV10 single point of a slab in our DFT code, 6 runs (126 to 270 atoms): 66 to 754 s each on 16 vCPUs (AMD EPYC, Intel Xeon)."]}